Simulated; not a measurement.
{"material": "amorphous Si₆₅La₂₁Sc₁₄ oxide", "family": "silicate, aluminate and oxynitride glasses", "design": {"Al": 0, "Mg": 0, "Sr": 0, "La": 21, "Y": 0, "Sc": 14, "Ta": 0, "Ti": 0, "nitrogen": 0}, "nominal_atomic_percent": {"Si": 23.01, "La": 7.43, "Sc": 4.96, "O": 64.6}, "method": "One small cell of this glass, which a learned potential quenched from the melt. r²SCAN in the DFT code relaxed the atoms without spin, in a cell whose volume the potential had set, and HSE06 was run on the result. A gap lies between a cell's highest filled and lowest empty levels at Γ, so tail and defect states count. The formation energy is from the elements' crystals and O₂ and N₂ molecules, with no correction. The quench is many orders of magnitude faster than any real melt's, and the glass has no hydrogen or pores, so a deposited film may be denser or lighter. This composition may crystallise or unmix when it is really melted.", "check_against_measurements": "None of these values has been checked against measurements.", "atoms_in_the_cell": {"La": 6, "O": 53, "Sc": 4, "Si": 19}, "shows_crystalline_order": false, "formation_energy_ev_per_atom": -3.182, "r2scan_gap_ev": 4.904, "hse06_gap_ev": 6.148, "relaxation": {"converged": true, "steps": 8, "energy_change_ev": -0.142, "largest_force_left_ev_per_angstrom": 0.055}, "structure_from_the_learned_potential": {"cubic_cell_side_angstrom": 10.586, "positions_angstrom": {"La": [[0.024, 3.093, 5.414], [9.916, 7.149, 3.925], [4.481, 3.32, 1.848], [4.738, 0.941, 9.411], [5.728, 6.406, 4.319], [1.828, 4.067, 9.684]], "O": [[7.183, 6.993, 9.775], [0.818, 5.241, 4.097], [9.096, 4.481, 6.101], [7.044, 1.02, 8.416], [0.455, 1.762, 9.755], [8.783, 2.963, 9.982], [0.482, 8.949, 7.905], [0.243, 4.023, 0.78], [1.982, 10.219, 9.731], [7.578, 4.88, 8.237], [1.955, 6.187, 8.507], [1.541, 1.484, 6.976], [7.311, 0.184, 5.948], [3.59, 2.678, 8.276], [5.125, 6.741, 1.715], [7.178, 2.794, 6.55], [2.519, 6.313, 2.238], [7.836, 0.335, 3.182], [6.457, 5.233, 5.931], [3.332, 5.912, 4.694], [5.821, 9.496, 2.361], [0.33, 9.105, 3.438], [5.641, 1.353, 1.096], [9.358, 5.581, 10.028], [4.484, 0.95, 3.371], [7.21, 8.656, 4.47], [8.139, 4.361, 1.413], [6.166, 4.139, 3.17], [3.344, 7.613, 10.546], [3.419, 7.715, 6.897], [2.104, 0.399, 4.242], [3.654, 4.96, 0.336], [2.785, 3.768, 3.181], [9.213, 6.957, 7.969], [7.916, 9.249, 7.871], [8.566, 2.929, 3.518], [8.109, 5.694, 3.644], [3.69, 10.234, 1.103], [2.047, 3.939, 6.563], [1.229, 0.328, 1.718], [5.998, 8.386, 6.494], [4.221, 9.668, 8.169], [9.105, 0.164, 9.695], [9.308, 1.421, 1.365], [6.582, 9.753, 10.189], [9.068, 8.528, 5.942], [0.514, 7.069, 6.088], [2.924, 1.928, 0.306], [4.168, 9.899, 5.462], [10.321, 1.115, 3.734], [8.033, 8.37, 2.009], [9.418, 1.377, 7.085], [3.75, 1.94, 5.673]], "Sc": [[0.43, 0.394, 8.243], [2.216, 6.062, 6.509], [6.494, 7.978, 0.672], [2.507, 8.202, 8.849]], "Si": [[8.267, 6.145, 8.968], [8.944, 1.452, 2.91], [3.648, 6.46, 1.026], [9.319, 4.245, 0.315], [2.345, 5.275, 3.529], [7.339, 9.393, 3.038], [10.122, 7.908, 7.072], [7.656, 10.212, 9.106], [9.572, 1.609, 10.384], [3.611, 0.629, 4.729], [7.494, 9.149, 6.202], [7.75, 4.291, 2.967], [7.801, 1.379, 6.951], [2.804, 2.514, 6.883], [7.585, 4.391, 6.683], [4.478, 8.933, 6.752], [0.886, 10.572, 3.264], [4.936, 0.214, 1.977], [2.303, 0.424, 0.535]]}}, "structure_relaxed_by_dft": {"cubic_cell_side_angstrom": 10.586, "positions_angstrom": {"La": [[0.071, 3.136, 5.356], [9.945, 7.146, 3.955], [4.516, 3.347, 1.851], [4.721, 0.958, 9.382], [5.746, 6.434, 4.332], [1.77, 4.071, 9.766]], "O": [[7.227, 6.972, 9.819], [0.858, 5.273, 4.117], [9.13, 4.458, 6.132], [7.023, 0.998, 8.398], [0.416, 1.757, 9.718], [8.716, 2.924, 9.976], [0.503, 8.96, 7.91], [0.148, 3.924, 0.855], [2.038, 10.262, 9.707], [7.593, 4.887, 8.246], [1.942, 6.227, 8.487], [1.507, 1.527, 6.958], [7.326, 0.185, 5.933], [3.549, 2.671, 8.296], [5.123, 6.706, 1.71], [7.166, 2.802, 6.573], [2.506, 6.351, 2.238], [7.876, 0.309, 3.163], [6.517, 5.28, 5.954], [3.369, 5.945, 4.684], [5.805, 9.5, 2.409], [0.287, 9.135, 3.421], [5.635, 1.355, 1.111], [9.39, 5.508, 10.034], [4.451, 0.972, 3.366], [7.285, 8.654, 4.46], [8.022, 4.339, 1.389], [6.148, 4.174, 3.245], [3.38, 7.615, 10.529], [3.446, 7.715, 6.897], [2.088, 0.385, 4.254], [3.593, 4.962, 0.351], [2.81, 3.807, 3.173], [9.269, 6.944, 8.013], [7.88, 9.23, 7.87], [8.549, 2.92, 3.499], [8.167, 5.684, 3.629], [3.691, 10.228, 1.117], [2.077, 3.97, 6.544], [1.238, 0.322, 1.71], [6.01, 8.368, 6.45], [4.255, 9.708, 8.11], [9.077, 0.147, 9.679], [9.3, 1.405, 1.346], [6.55, 9.737, 10.185], [9.087, 8.511, 5.971], [0.529, 7.064, 6.1], [2.927, 1.945, 0.329], [4.17, 9.874, 5.421], [10.338, 1.155, 3.711], [7.981, 8.338, 1.986], [9.41, 1.377, 7.074], [3.734, 1.916, 5.704]], "Sc": [[0.419, 0.418, 8.199], [2.237, 6.08, 6.499], [6.456, 7.96, 0.66], [2.521, 8.168, 8.838]], "Si": [[8.302, 6.128, 9.0], [8.956, 1.457, 2.889], [3.641, 6.466, 1.032], [9.247, 4.179, 0.339], [2.377, 5.311, 3.533], [7.345, 9.383, 3.024], [10.153, 7.906, 7.099], [7.626, 10.193, 9.101], [9.538, 1.589, 10.357], [3.606, 0.63, 4.73], [7.512, 9.141, 6.182], [7.725, 4.294, 2.978], [7.798, 1.376, 6.95], [2.79, 2.535, 6.894], [7.61, 4.387, 6.699], [4.501, 8.932, 6.724], [0.877, 10.58, 3.255], [4.93, 0.218, 1.992], [2.323, 0.436, 0.533]]}}, "run_times": ["a learned potential's quench at 7 K/ps in LAMMPS, 4 melts to a run, 4 runs (401 atoms): 2,743 to 3,949 s each on 4 vCPUs (AMD EPYC, Intel Xeon).", "a learned potential's quench of 6 small cells in LAMMPS (79 atoms): 244 s on 4 vCPUs (AMD EPYC).", "r²SCAN relaxation, 6 runs (79 to 82 atoms): 27 to 97 s each on 16 vCPUs (AMD EPYC, Intel Xeon).", "r²SCAN single point, 6 runs (79 to 82 atoms): 5 to 14 s each on 16 vCPUs (AMD EPYC, Intel Xeon).", "HSE06 single point, 6 runs (79 to 82 atoms): 14 to 37 s each on 16 vCPUs (AMD EPYC, Intel Xeon)."]}